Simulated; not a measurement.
{"material": "amorphous Si₁₀As₆Te₆₂.₂Se₂₁.₈", "family": "chalcogenide glasses", "design": {"Ge": 0, "As": 6, "Sb": 0, "Si": 10, "Ga": 0, "chalcogens": {"Te": 74, "Se": 26}}, "nominal_atomic_percent": {"Si": 10, "As": 6, "Te": 62.16, "Se": 21.84}, "method": "One small cell of this glass, which a learned potential quenched from the melt. r²SCAN-D3 in the DFT code relaxed the atoms without spin, in a cell whose volume the potential had set, and HSE06 was run on the result. A gap lies between a cell's highest filled and lowest empty levels at Γ. The gap without tail states leaves about four orbitals per hundred atoms out of each band. The formation energy is from the elements' crystals, with no correction. The quench is many orders of magnitude faster than any real melt's, and the glass has no hydrogen or pores, so a deposited film may be denser or lighter. This composition may crystallise or unmix when it is really melted. In tests r²SCAN-D3 lowered the potential's resting cells by 20 to 75 meV/atom, so the potential's structures are approximate.", "check_against_measurements": "None of these values has been checked against measurements.", "atoms_in_the_cell": {"As": 4, "Se": 18, "Si": 8, "Te": 50}, "shows_crystalline_order": false, "formation_energy_ev_per_atom": -0.012, "r2scan_gap_ev": 0.292, "r2scan_gap_without_tail_states_ev": 1.15, "hse06_gap_ev": 0.444, "hse06_gap_without_tail_states_ev": 1.516, "relaxation": {"converged": true, "steps": 38, "energy_change_ev": -4.124, "largest_force_left_ev_per_angstrom": 0.041}, "structure_from_the_learned_potential": {"cubic_cell_side_angstrom": 14.083, "positions_angstrom": {"As": [[1.119, 5.419, 4.618], [5.389, 6.242, 11.74], [9.938, 3.97, 11.378], [2.04, 2.502, 1.564]], "Se": [[1.321, 1.633, 6.714], [13.095, 8.76, 5.284], [4.092, 5.138, 6.22], [3.689, 6.438, 10.03], [12.186, 6.842, 12.171], [12.17, 6.834, 2.521], [0.105, 13.9, 3.45], [11.673, 2.887, 7.31], [0.312, 5.56, 6.911], [2.506, 12.858, 0.641], [10.683, 5.881, 5.927], [3.349, 11.252, 3.386], [13.631, 0.825, 9.965], [5.005, 7.846, 3.683], [1.509, 8.378, 2.37], [2.568, 8.572, 6.124], [13.412, 3.805, 4.079], [8.466, 3.633, 13.268]], "Si": [[1.821, 0.386, 4.843], [4.491, 7.358, 5.852], [1.01, 0.327, 1.387], [3.061, 9.044, 3.943], [11.309, 7.554, 4.511], [12.553, 4.571, 6.039], [0.257, 0.023, 7.949], [14.06, 7.37, 3.733]], "Te": [[12.566, 13.013, 6.524], [6.137, 10.646, 6.188], [3.944, 6.342, 13.949], [5.551, 4.611, 1.287], [1.858, 9.592, 11.943], [2.882, 12.34, 5.719], [9.972, 12.494, 3.366], [13.154, 0.287, 13.83], [11.968, 10.987, 2.202], [7.638, 6.407, 2.083], [6.702, 13.511, 4.485], [6.563, 12.593, 0.687], [6.461, 0.481, 7.082], [7.16, 1.994, 3.396], [11.407, 11.151, 13.588], [6.138, 8.791, 11.684], [7.513, 10.062, 1.22], [9.624, 9.022, 8.486], [3.512, 1.786, 3.598], [6.15, 2.612, 11.25], [3.989, 2.204, 13.796], [9.782, 10.615, 6.124], [10.645, 12.404, 10.374], [9.298, 9.359, 13.3], [9.52, 0.315, 1.342], [9.763, 5.192, 0.797], [0.411, 6.458, 13.263], [9.088, 8.676, 4.216], [0.472, 11.866, 11.209], [8.485, 2.692, 9.489], [9.419, 2.271, 5.115], [6.312, 12.184, 8.507], [6.816, 12.618, 11.992], [9.106, 0.101, 11.865], [2.569, 4.158, 9.961], [6.347, 8.087, 7.409], [12.93, 6.807, 9.699], [10.255, 13.683, 7.932], [12.203, 9.514, 9.368], [6.494, 4.272, 5.946], [4.07, 10.041, 10.319], [11.054, 2.123, 2.853], [1.856, 12.323, 8.734], [12.96, 3.305, 9.547], [0.594, 3.821, 12.534], [9.107, 6.395, 10.719], [4.389, 2.166, 9.194], [2.896, 14.058, 12.476], [7.497, 5.298, 8.54], [12.551, 2.952, 0.163]]}}, "structure_relaxed_by_dft": {"cubic_cell_side_angstrom": 14.083, "positions_angstrom": {"As": [[1.065, 5.503, 4.826], [5.132, 6.134, 11.956], [9.821, 4.308, 10.902], [2.324, 2.448, 1.076]], "Se": [[1.367, 1.961, 6.669], [13.024, 8.839, 5.286], [4.298, 5.224, 6.022], [3.495, 6.094, 10.168], [12.283, 6.705, 12.21], [12.275, 6.85, 2.483], [0.198, 0.096, 3.437], [11.565, 2.896, 7.488], [0.265, 5.675, 7.121], [2.248, 12.593, 0.607], [10.645, 5.875, 5.887], [2.217, 11.321, 3.969], [0.259, 1.151, 10.015], [5.014, 8.337, 3.757], [1.536, 8.446, 2.471], [2.583, 8.368, 6.277], [13.437, 3.843, 4.325], [9.453, 3.591, 13.157]], "Si": [[1.894, 0.845, 4.75], [4.68, 7.434, 5.882], [1.085, 0.357, 1.303], [2.92, 9.173, 4.172], [11.308, 7.553, 4.466], [12.52, 4.608, 6.26], [0.576, 0.247, 7.956], [14.053, 7.431, 3.804]], "Te": [[12.895, 12.765, 7.086], [6.18, 10.962, 5.753], [3.86, 6.258, 0.208], [5.74, 4.547, 1.309], [1.503, 9.448, 11.192], [3.477, 13.037, 5.54], [10.046, 12.229, 2.813], [13.058, 0.54, 14.026], [12.449, 11.07, 1.931], [7.917, 6.017, 2.097], [6.912, 12.627, 3.714], [6.365, 12.116, 0.401], [6.155, 0.715, 7.441], [6.447, 1.713, 3.917], [11.91, 10.896, 13.364], [5.604, 8.788, 11.662], [7.563, 9.651, 0.779], [9.729, 9.314, 8.531], [3.271, 2.569, 3.543], [6.044, 2.519, 11.781], [4.59, 1.357, 0.073], [9.984, 10.722, 6.208], [10.945, 12.797, 10.655], [9.535, 9.408, 13.011], [9.578, 0.539, 1.545], [9.564, 6.091, 13.937], [0.533, 6.229, 13.18], [9.199, 8.847, 4.244], [0.809, 12.121, 10.948], [8.12, 2.834, 9.525], [8.84, 1.718, 5.388], [6.696, 12.243, 8.259], [6.575, 12.326, 11.651], [8.783, 14.032, 11.722], [2.279, 3.869, 10.191], [6.405, 8.253, 7.5], [12.723, 6.741, 9.683], [10.407, 13.549, 7.974], [12.377, 9.432, 9.339], [6.646, 4.001, 5.777], [3.81, 9.372, 9.676], [10.509, 2.54, 3.196], [2.336, 12.52, 8.326], [12.483, 3.093, 9.891], [0.428, 3.508, 12.721], [8.439, 6.588, 10.848], [4.303, 1.924, 9.726], [2.878, 13.651, 12.43], [7.229, 5.421, 8.498], [12.847, 3.076, 0.963]]}}, "run_times": ["a learned potential's quench at 0.5 K/ps in LAMMPS, 4 melts to a run, 4 runs (399 to 401 atoms): 3,768 to 8,139 s each on 4 vCPUs (AMD EPYC, Intel Xeon).", "a learned potential's quench of 6 small cells in LAMMPS (78 atoms): 182 s on 4 vCPUs (AMD EPYC).", "r²SCAN-D3 relaxation, 6 runs (77 to 83 atoms): 154 to 567 s each on 16 vCPUs (AMD EPYC).", "r²SCAN-D3 single point, 6 runs (77 to 83 atoms): 8 to 24 s each on 16 vCPUs (AMD EPYC, Intel Xeon).", "HSE06 single point, 6 runs (77 to 83 atoms): 49 to 77 s each on 16 vCPUs (Intel Xeon)."]}